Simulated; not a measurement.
{"reaction": "WH3(O)F + BH3 → WH4(O) + BH2F", "what": "Exchange of ligands in the gas: F on W changes places with H on the B of BH3.", "about": "One reaction of two uncharged molecules in the gas. The first is a precursor for atomic layer or chemical vapour deposition, a fragment of one or the product of its earlier exchanges, and the other a co-reactant, etchant, by-product or radical that it may meet. Such reactions run where doses overlap, and are only analogues of those on a surface. The reaction was listed by rule, so the same pair may react faster in another way, and its molecules may never have been made. Each is taken as a monomer, though some, such as BH3 and many of Al's, dimerise. Formulas show which atoms are joined, and no multiple bonds.", "method": {"program": "PySCF 2.15.1, in Gaussian basis sets with density fitting. Elements beyond Kr have scalar-relativistic core potentials, and lighter ones no relativity.", "search": "The learned potential OrbMol-v2 searched each molecule's shapes, conformers and spins. It sought the path from random guesses with the bonds half made, and by drawing the free molecules together, and followed each saddle down on both sides. Isomers of one complex are taken to interconvert freely.", "structures": "The lowest few forms of each molecule and the lowest path's saddles were relaxed in ωB97X-D3(BJ), in def2-TZVP with def2-SVP on C and H. So were that path's intermediates, and the reactants' complex and the deepest one where the potential binds them by over 34 kJ/mol, in one whole spin. That functional also gave the harmonic vibrations (by finite differences), the dipoles, the Mayer bond orders and the Hirshfeld charges, whose free atoms are spherical, spin-restricted Hartree–Fock ones. A structure that is marked as repeated is ωB97X-V's instead, as are its vibrations.", "energies": "Single points on those structures in def2-TZVPD, with no counterpoise correction. ωB97M-V is the main method, and each molecule has the spin that is lowest in it. Open shells are unrestricted, and so is a singlet saddle, pair's complex or molecule with a partly filled d shell, where ωB97X-D3(BJ) finds that lower. Those states were tested for stability only in that functional, from which the others start. The d⁰ molecules of Cr, Ru and Os were tested too, unless a doubt says otherwise, but are taken as open shells only where all four functionals prefer that by 8 kJ/mol or more, since exact exchange favours it. Other singlet molecules are restricted and untested. r²SCAN has no exact exchange, and usually puts barriers too low. Spin–orbit coupling is left out, but for the levels of free O, OH and halogen atoms, which are from separate first-order PBE0 runs in our DFT code.", "CCSD(T)": "On restricted Hartree–Fock orbitals with a frozen core, in def2-TZVPP, plus MP2's change on going to def2-QZVPP. It isn't extrapolated to a complete basis. Transition metals' outer s and p shells, and the d shells of Ga to Br and In to I, are correlated in these valence bases with no counterpoise correction, which overbinds their saddles and complexes (by up to 26 kJ/mol, or 39%, in a few tests in MP2).", "thermal_terms": "Ideal gases at 1 bar, of rigid rotors with unscaled harmonic vibrations, each in one conformer. The entropy of modes under about 100 cm⁻¹ is damped by Grimme's formula. All the methods share these terms.", "rates": "Transition-state theory from the free reactants over each saddle, with Eckart's tunnelling. That is in series with their meeting, as hard spheres 5 Å across, and with the products' parting, by detailed balance with such a meeting (or for a single product, with its falling apart at kT/h). They're forward rates, in the limit of high pressure, with any complex in a steady state. An error of 10 kJ/mol changes one eightfold at 300 °C. The shared entropies' error can be tenfold too, and isn't in the spread."}, "known_errors": ["Against measurements on small molecules, ωB97M-V missed three of our five marks. Its reaction enthalpies are off by 7 kJ/mol on average (8%) in 27 cases with no transition metal, which passed, and by 20 (24%) in 14 with one, which missed. Its 16 rates of abstraction are off threefold on average, which passed. Its 12 other rates are off twentyfold, and their changes between like cases by 106%, which missed. The worst are its only two of transition metals: Ti(NMe2)4 with NH3 is ten million times too slow, for no known reason, and Fe(CO)4 with H2, which changes spin, 20,000 times too fast. Its 20 activation energies are off by 7 kJ/mol (42%), which missed. In that order CCSD(T), which lacks that Ti case, is off by 6%, 16%, elevenfold, eightfold and 21%. Four more cases have no calculated rate. Nearly all the rates are of silanes and germanes, and none is of Mo, W, Ru, Rh or Ir, nor of an exchange between centres, a silylation, an addition to an oxo or a transfer of O.", "In 47 random cases with a rate, most of them small, a separate search from other random starts gave one over ten times higher in 1 (2%), by 300,000 times, and over ten times lower in 2.", "DFT refines only the potential's lowest saddle for a stage, unless that fails. "], "molecules": {"WH3(O)F": {"spin": "singlet", "reacting_bonds": ["W–F 1.87 Å, order 0.95"], "charges_e": ["W +0.67"], "dipole_D": 1.24, "symmetry_number": 1}, "BH3": {"spin": "singlet", "reacting_bonds": ["B–H 1.20 Å, order 0.98"], "charges_e": ["B +0.18"], "dipole_D": 0.0, "symmetry_number": 6}, "WH4(O)": {"spin": "singlet", "reacting_bonds": ["W–H 1.78 Å, order 0.95"], "charges_e": ["W +0.59"], "dipole_D": 1.81, "symmetry_number": 1}, "BH2F": {"spin": "singlet", "reacting_bonds": ["B–F 1.32 Å, order 1.21"], "charges_e": ["B +0.26"], "dipole_D": 0.79, "symmetry_number": 2}}, "reaction_enthalpy_at_298_K_kJ_mol": {"ωB97M-V": 47.1, "PW6B95-D3(BJ)": 44.6, "PBE0-D3(BJ)": 45.8, "r²SCAN-D4": 54.2, "CCSD(T)": 49.3, "range": "9.6 kJ/mol, 20% of their mean size", "signs": "agree"}, "of_which_zero_point_kJ_mol": -1.1, "reaction_entropy_at_298_K_J_mol_K": 18.1, "ωB97M-V_reaction_free_energy_at_1_bar_kJ_mol": {"100 °C": 40.4, "200 °C": 38.8, "300 °C": 37.2, "400 °C": 35.6}, "paths": [{"whole_spin": "singlet", "tries": 64, "path": "The lowest found. A lower one may exist.", "stages": [{"no_barrier": "On the potential the free reactants can fall together into the products' complex with no barrier. ωB97X-D3(BJ) single points at 16 places on that approach, from +1 to -118 kJ/mol over those molecules in their lowest spins, show none over 4 kJ/mol, though one between two of them wouldn't show, and that functional and basis tend to bind more than ωB97M-V does."}]}], "rates": {"no_saddle": "The methods enter only by the reaction's free energy, so their agreement says nothing of the rate's error.", "°C": [100, 200, 300, 400], "log10_rate_constant_cm3_per_molecule_and_s": {"ωB97M-V": [-15.0, -13.6, -12.7, -12.0], "PW6B95-D3(BJ)": [-14.7, -13.3, -12.4, -11.8], "PBE0-D3(BJ)": [-14.9, -13.5, -12.6, -11.9], "r²SCAN-D4": [-16.0, -14.4, -13.3, -12.6], "CCSD(T)": [-15.3, -13.8, -12.9, -12.2], "range": [1.3, 1.1, 0.9, 0.8]}, "ωB97M-V_log10_chance_per_collision": [-5.8, -4.4, -3.6, -2.9], "ωB97M-V_limited_at_300_°C_by": "the products' parting, so this is only a ceiling, and the need to line up can make the real rate far lower"}, "run_times": ["search over shapes, conformers and spins, with the learned potential OrbMol-v2, 4 runs (4 to 6 atoms): 12 to 17 s each on 4 vCPUs (AMD EPYC, Intel Xeon).", "ωB97X-D3(BJ) relaxations and vibrations, and single points in four functionals, in PySCF, 4 runs (4 to 6 atoms): 14 to 103 s each on 4 vCPUs (AMD EPYC).", "search for forms with the ligands in other places, with the learned potential OrbMol-v2, 2 runs (6 atoms): 28 to 30 s each on 4 vCPUs (AMD EPYC).", "ωB97X-D3(BJ) relaxations and vibrations, and single points in four functionals, in PySCF, 2 runs (6 atoms): 46 to 107 s each on 8 vCPUs (AMD EPYC).", "search for a reaction's path, with the learned potential OrbMol-v2 (10 atoms): 171 s on 16 vCPUs (AMD EPYC).", "ωB97X-D3(BJ) single points along a path, in PySCF (10 atoms): 73 s on 8 vCPUs (AMD EPYC).", "ωB97X-D3(BJ) relaxation of a complex, its vibrations, and single points in four functionals, in PySCF (10 atoms): 209 s on 8 vCPUs (AMD EPYC).", "ωB97X-V relaxation of a complex, its vibrations, and single points in four functionals, in PySCF (10 atoms): 508 s on 16 vCPUs (AMD EPYC).", "CCSD(T) in a triple-zeta basis, and MP2 in that and a quadruple-zeta one, in PySCF, 4 runs (4 to 6 atoms): 5 to 126 s each on 4 vCPUs (AMD EPYC)."]}